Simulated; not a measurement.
{"formula": "VMoN2", "space_group": "P6_3/mmc", "property": "altermagnetism and spin splitting", "method": {"name": "r²SCAN", "program": "dft", "known_error": "Its classing of a given order agreed with a second analysis for all 137 antiferromagnets in our tests, so it is as sure as the calculated order and structure."}, "notes": ["The remaining notes are on the crystal's structure and ground state.", "r²SCAN can give a metal moments that are too large, or that the real one lacks, and can choose the wrong order."], "caution": "The crystal's structure or ground state is in some doubt; see the notes after the results.", "values": {"is_altermagnet": false, "largest_spin_moment_within_a_sphere_μB": 1.22}, "structure": {"cell": {"a": 2.845, "c": 10.847}, "sites": [["V", "2a", 0, 0, 0], ["Mo", "2b", 0, 0, 0.25], ["N", "4f", "1/3", "2/3", 0.1238]], "relaxed_in": "r²SCAN", "starting_structure": "a guess, made by putting other elements into another crystal's structure, and relaxing or resizing it with learned potentials"}, "ground_state": {"method": "r²SCAN", "program": "dft", "energy_above_hull_meV_per_atom": 38, "magnetic_order": "antiferromagnetic"}, "notes_on_the_results": {"notes": ["In the calculated order, spins are opposed in 2/3 of the V–V pairs at 2.84 Å. The real crystal's pattern can be another.", "It isn't an altermagnet, since a translation takes one spin's atoms to the other's, which makes the two spins' bands the same at every k-point. None of the orders that were searched is one.", "The remaining notes are on the crystal's structure and ground state.", "In its magnetic order, a distortion shifts atoms by up to 0.01 Å, which is averaged out in the structure that is given."]}}